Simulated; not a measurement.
{"material": "F-43m CdTe(111)B on Pnma SrCaSn(100)", "family": "junctions of semiconductors and insulators", "design": {"substrate": "SrCaSn", "film": "CdTe", "fit": 1}, "method": "One abrupt interface between two stoichiometric slabs in vacuum, at 0 K, with the film strained to the substrate. Indices are on the axes of each space group's standard setting. Each crystal was relaxed beforehand in r²SCAN+rVV10 in VASP. The learned potential PET-MAD ranked its faces and endings, and with D3 chose the arrangement, and but for magnetic metals and some other magnets set the film's thinning and inner displacements and each slab's far face, which DFT holds as they are. r²SCAN+rVV10 in our DFT code (PAW, 480 eV, dipole correction) relaxed up to 6 Å on each side of the interface, and the same atoms of each slab alone, for up to three pairs of endings. The values are those of the pair with the highest work of separation less the cost of its two cuts, which is the potential's less what the bare slabs gain in DFT. Band edges are those of the unstrained bulk crystals in HSE06, plus any spin–orbit shift from r²SCAN in VASP, lined up by the atoms' potentials in each slab's middle, and followed to the interface along any field there.", "check_against_measurements": {"summary": "The valence offsets were compared with published measurements on 103 pairs, whatever face was measured, and the conduction offsets on 40, many of them derived from measured gaps. They were 0.91 and 0.93 eV off (root mean square). Half of the valence offsets were within 0.38 eV, but 19 missed by over 1 eV, and the worst by 3.9 eV. Sorted afterwards, those with a face that is said to be made neutral by a partly filled plane, or with a warning of a field, did no better than predicting no change, and those with a gap of over 6 eV were about 1.2 eV off. The work and the dipole are unchecked. About a fifth of the library was added after this comparison: most of its magnets, ordered alloys and semimetals, every crystal of over 24 atoms, and those with Pr, Nd or a noble gas.", "properties": {"valence offset": {"bar": "missed, with a mean error in a change of 0.92 eV, against a bar of 0.35 and 1.76 for predicting no change", "least_change_taken_as_resolved": "0.95 eV"}, "conduction offset": {"bar": "missed, with a mean error in a change of 0.70 eV, against a bar of 0.35 and 1.42 for predicting no change", "least_change_taken_as_resolved": "0.95 eV"}}}, "known_limit": "Our DFT code often warns that a k-mesh, which is shifted off Γ, lacks the crystal's symmetry. For 107 bulk crystals with that warning, the HSE06 gaps were within 0.1 eV of VASP's. Its effect on the slabs is untested.", "warnings": ["Nothing tests how far the two crystals would react in time, or whether this interface could be grown. Other faces, endings or oxygen contents can give very different values."], "caution": "Some of these results are doubtful; see the notes after them.", "substrate": {"formula": "SrCaSn", "space_group": "Pnma", "lattice_lengths_A": [8.417, 5.141, 9.607], "face": "(100)", "cells_in_the_ending": 1, "outer_planes_before_relaxing": "Sr, Ca at 1.1 Å, Sn₂ at 1.9 Å, Ca at 2.8 Å", "on_the_relaxed_bare_face": "each element's outermost atom lies at a depth of 0.0 Å for Sr, 0.6 Å for Ca and 1.3 Å for Sn", "hse06_gap_eV": 0.62, "r2scan_rvv10_gap_without_spin_orbit_coupling_eV": 0.57, "spin_orbit_coupling_included": true, "bare_ionisation_energy_eV": 2.39, "bare_electron_affinity_eV": 1.77}, "film": {"formula": "CdTe", "space_group": "F-43m", "lattice_lengths_A": [6.527, 6.527, 6.527], "face": "(111)B", "cells_in_the_ending": 4, "outer_planes_before_relaxing": "Cd, Te₄ at 2.8 Å", "on_the_relaxed_bare_face": "each element's outermost atom lies at a depth of 0.0 Å for Te and 0.0 Å for Cd", "note": "The lattice lengths are the unstrained crystal's, and the bare levels the strained film's.", "hse06_gap_eV": 1.29, "r2scan_rvv10_gap_without_spin_orbit_coupling_eV": 1.17, "spin_orbit_coupling_included": true, "bare_ionisation_energy_eV": 5.78, "bare_electron_affinity_eV": 4.49}, "fit": "8 cells of CdTe(111)B on 3 of SrCaSn(100), with [10-1] along [001], in 148.2 Å² and 204 atoms; the film is strained by +4.1% and −3.5% in the plane and −0.2% along its normal", "values": {"valence_offset_eV": -1.45, "conduction_offset_eV": -0.78, "work_of_separation_J_per_m2": 1.19, "shortest_distance_across_A": 2.83, "interface_dipole_eV": 1.94, "alignment": "a broken gap (type III), with the lower conduction edge in CdTe and the higher valence edge in SrCaSn"}, "standard_errors": {"valence_offset_eV": 0.2, "conduction_offset_eV": 0.2, "interface_dipole_eV": 0.2}, "definitions": {"valence_offset_eV": "The film's valence edge less the substrate's.", "conduction_offset_eV": "The film's conduction edge less the substrate's.", "work_of_separation_J_per_m2": "The energy to part the interface into two relaxed slabs, with the film still strained.", "shortest_distance_across_A": "The shortest distance between an atom of the substrate and one of the film.", "interface_dipole_eV": "How far joining raises the film's levels against the substrate's, from where a common vacuum level puts them.", "standard_errors": "Rough allowances for tied endings, a field in a slab, charge in r²SCAN's bands or a semimetal's gap on the k-mesh. They aren't statistical, and leave out the method's own error."}, "search": ["the learned potential PET-MAD, with D3's dispersion, relaxed 32 placings of 2 pairs of endings, and has a work of separation of 1.29 J/m² for this one", "SrCaSn ends, before relaxing and in one cell of its face, in Sr, Ca at 1.1 Å, Sn₂ at 1.9 Å, Ca at 2.8 Å", "CdTe(111)B is made neutral by a partly filled outer plane, and ends, before relaxing and in 4 cells of its face, in Cd, Te₄ at 2.8 Å"], "other_endings": ["in the same DFT with CdTe ending in Te₃, Cd₄ at 0.9 Å, which ranks 0.67 J/m² behind: valence offset −1.57 eV, conduction offset −0.90 eV, dipole +1.98 eV and work of separation 0.65 J/m², with a bare ionisation energy of 5.94 eV for CdTe and Te–Sr nearest across (its joined cell's furthest atom, of Cd, moved 1.22 Å; less sure, for charge in r²SCAN's own bands and a rearranged joined cell)"], "bonding": "shortest distance across 2.83 Å (Cd–Sn, the film's atom first); contacts within 1.17 times their covalent radii and 0.7 Å of both atoms' shortest: Cd–Sn 2.7 per nm² at 2.83–2.91 Å, Te–Sr 5.4 per nm² at 3.16–3.80 Å, Cd–Ca 2.7 per nm² at 3.16–3.63 Å, Te–Ca 3.4 per nm² at 3.25–3.50 Å, Cd–Sr 2.7 per nm² at 3.28–3.83 Å", "structure": {"cell_A": [[0.0, 9.607, 0.0], [-15.423, 0.0, 0.0], [0.0, 0.0, 60.48]], "symbols": "Sr Ca Sn Sn Ca Sr Sr Ca Sn Sn Ca Sr Sr Ca Sn Sn Ca Sr Sr Ca Sn Sn Ca Sr Sr Ca Sn Sn Ca Sr Sr Ca Sn Sn Ca Sr Sr Ca Sn Sn Ca Sr Sr Ca Sn Sn Ca Sr Sr Ca Sn Sn Ca Sr Sr Ca Sn Sn Ca Sr Sr Ca Sn Sn Ca Sr Sr Ca Sn Sn Ca Sr Sr Ca Sn Sn Ca Sr Sr Ca Sn Sn Ca Sr Sr Ca Sn Sn Ca Sr Sr Ca Sn Sn Ca Sr Sr Ca Sn Sn Ca Sr Sr Ca Sn Sn Ca Sr Cd Cd Cd Te Te Te Te Cd Cd Cd Cd Te Te Te Te Cd Cd Cd Cd Te Te Te Te Cd Cd Cd Cd Te Te Te Te Cd Cd Cd Cd Te Te Te Te Cd Cd Cd Cd Te Te Te Te Cd Cd Cd Cd Te Te Te Te Cd Cd Cd Cd Te Te Te Te Cd Cd Cd Cd Te Te Te Te Cd Cd Cd Cd Te Te Te Te Cd Cd Cd Cd Te Te Te Te Cd Cd Cd Cd Te Te Te Te Cd", "substrate_atoms": 108, "positions_from_the_learned_potential_A": [[-9.0, 7.88, 7.39], [-9.0, 3.96, 8.03], [-6.43, 5.95, 8.65], [-9.0, 1.1, 9.24], [-6.42, 9.06, 9.88], [-6.43, 3.09, 10.85], [-8.99, 6.58, 11.28], [-9.0, 0.69, 12.39], [-6.43, 8.55, 13.09], [-9.0, 3.75, 13.33], [-6.43, 5.48, 14.06], [-6.43, 1.75, 15.13], [-9.0, 7.86, 15.5], [-9.0, 4.12, 16.57], [-6.43, 5.86, 17.3], [-9.0, 1.05, 17.53], [-6.43, 8.93, 18.27], [-6.43, 3.05, 19.34], [-9.0, 6.56, 19.7], [-9.0, 0.68, 20.78], [-6.43, 8.55, 21.51], [-9.0, 3.75, 21.74], [-6.43, 5.48, 22.48], [-6.43, 1.75, 23.55], [-9.0, 7.86, 23.91], [-9.0, 4.12, 24.99], [-6.43, 5.86, 25.72], [-9.0, 1.05, 25.95], [-6.45, 8.95, 26.64], [-6.4, 3.09, 27.87], [-8.97, 6.44, 28.15], [-9.06, 0.69, 29.07], [-6.52, 8.49, 29.81], [-8.9, 3.67, 30.14], [-6.4, 5.55, 31.44], [-6.63, 1.69, 31.93], [-3.86, 7.88, 7.39], [-3.86, 3.96, 8.03], [-1.28, 5.95, 8.65], [-3.86, 1.1, 9.24], [-1.28, 9.06, 9.88], [-1.28, 3.09, 10.85], [-3.85, 6.58, 11.28], [-3.86, 0.69, 12.39], [-1.29, 8.55, 13.09], [-3.86, 3.75, 13.33], [-1.29, 5.48, 14.06], [-1.29, 1.75, 15.13], [-3.86, 7.86, 15.5], [-3.86, 4.12, 16.57], [-1.29, 5.86, 17.3], [-3.86, 1.05, 17.53], [-1.29, 8.93, 18.27], [-1.29, 3.05, 19.34], [-3.86, 6.56, 19.7], [-3.86, 0.68, 20.78], [-1.29, 8.55, 21.51], [-3.86, 3.75, 21.74], [-1.29, 5.48, 22.48], [-1.29, 1.75, 23.55], [-3.86, 7.86, 23.91], [-3.86, 4.12, 24.99], [-1.29, 5.86, 25.72], [-3.86, 1.05, 25.95], [-1.28, 8.93, 26.64], [-1.26, 3.18, 27.82], [-3.95, 6.58, 28.07], [-3.77, 0.61, 29.46], [-1.19, 8.45, 29.75], [-3.9, 3.82, 30.03], [-14.56, 7.19, 31.79], [-1.11, 3.11, 31.85], [-14.14, 7.88, 7.39], [-14.14, 3.96, 8.03], [-11.57, 5.95, 8.65], [-14.14, 1.1, 9.24], [-11.57, 9.06, 9.88], [-11.57, 3.09, 10.85], [-14.14, 6.58, 11.28], [-14.14, 0.69, 12.39], [-11.57, 8.55, 13.09], [-14.14, 3.75, 13.33], [-11.57, 5.48, 14.06], [-11.57, 1.75, 15.13], [-14.14, 7.86, 15.5], [-14.14, 4.12, 16.57], [-11.57, 5.86, 17.3], [-14.14, 1.05, 17.53], [-11.57, 8.93, 18.27], [-11.57, 3.05, 19.34], [-14.14, 6.56, 19.7], [-14.14, 0.68, 20.78], [-11.57, 8.55, 21.51], [-14.14, 3.75, 21.74], [-11.57, 5.48, 22.48], [-11.57, 1.75, 23.55], [-14.14, 7.86, 23.91], [-14.14, 4.12, 24.99], [-11.57, 5.86, 25.72], [-14.14, 1.05, 25.95], [-11.57, 8.92, 26.67], [-11.52, 3.15, 27.84], [-14.09, 6.48, 28.13], [-14.15, 0.7, 29.27], [-11.6, 8.36, 29.94], [-13.92, 3.82, 30.06], [-11.28, 5.35, 31.42], [-11.55, 1.57, 32.02], [-0.98, 6.11, 53.07], [-12.25, 8.71, 53.08], [-0.98, 1.7, 53.08], [-15.12, 8.71, 53.03], [-11.4, 1.7, 53.08], [-14.74, 3.9, 53.04], [-11.4, 6.1, 53.09], [-15.24, 8.69, 50.19], [-11.39, 1.5, 50.25], [-15.23, 3.89, 50.24], [-11.39, 6.27, 50.25], [-14.04, 1.49, 49.29], [-10.19, 3.89, 49.29], [-14.04, 6.29, 49.29], [-10.19, 8.69, 49.29], [-13.96, 1.49, 46.46], [-10.11, 3.89, 46.46], [-13.96, 6.29, 46.46], [-10.11, 8.69, 46.46], [-12.76, 3.89, 45.52], [-8.9, 6.29, 45.52], [-12.76, 8.69, 45.52], [-1.19, 6.29, 45.52], [-12.68, 3.89, 42.7], [-8.82, 6.29, 42.7], [-12.68, 8.69, 42.7], [-1.11, 6.29, 42.7], [-11.47, 6.29, 41.76], [-15.33, 3.89, 41.76], [-11.47, 1.49, 41.76], [-15.33, 8.69, 41.76], [-11.39, 6.29, 38.94], [-15.25, 3.89, 38.94], [-11.39, 1.49, 38.94], [-15.25, 8.69, 38.94], [-10.21, 8.68, 37.97], [-14.07, 6.29, 38.01], [-10.19, 3.9, 37.97], [-14.05, 1.5, 38.02], [-10.3, 8.58, 35.18], [-14.19, 6.26, 35.26], [-10.17, 3.91, 35.17], [-14.18, 1.52, 35.24], [-9.06, 1.41, 34.22], [-13.01, 8.71, 34.14], [-9.08, 6.35, 33.83], [-12.84, 3.94, 34.12], [-9.0, 8.03, 31.27], [-8.69, 1.3, 53.07], [-4.54, 3.9, 53.08], [-8.69, 6.5, 53.08], [-7.41, 3.9, 53.03], [-3.69, 6.51, 53.08], [-7.03, 8.71, 53.04], [-3.69, 1.3, 53.09], [-7.53, 3.89, 50.19], [-3.68, 6.31, 50.25], [-7.52, 8.69, 50.24], [-3.68, 1.47, 50.25], [-6.33, 6.29, 49.29], [-2.47, 8.69, 49.29], [-6.33, 1.49, 49.29], [-2.47, 3.89, 49.29], [-6.25, 6.29, 46.46], [-2.39, 8.69, 46.46], [-6.25, 1.49, 46.46], [-2.39, 3.89, 46.46], [-5.05, 8.69, 45.52], [-1.19, 1.49, 45.52], [-5.05, 3.89, 45.52], [-8.9, 1.49, 45.52], [-4.96, 8.69, 42.7], [-1.11, 1.49, 42.7], [-4.96, 3.89, 42.7], [-8.82, 1.49, 42.7], [-3.76, 1.49, 41.76], [-7.62, 8.69, 41.76], [-3.76, 6.29, 41.76], [-7.62, 3.89, 41.76], [-3.68, 1.49, 38.94], [-7.53, 8.69, 38.94], [-3.68, 6.29, 38.94], [-7.53, 3.89, 38.94], [-2.51, 3.9, 38.01], [-6.35, 1.49, 38.1], [-2.5, 8.66, 37.96], [-6.37, 6.3, 37.97], [-2.74, 3.78, 35.24], [-6.38, 1.4, 35.37], [-2.69, 8.48, 35.15], [-6.5, 6.43, 35.19], [-1.37, 6.11, 33.97], [-5.4, 3.92, 34.17], [-1.45, 1.36, 34.42], [-5.26, 8.74, 34.0], [-2.44, 6.19, 30.94]], "relaxed_positions_A": [[-9.0, 7.88, 7.39], [-9.0, 3.96, 8.03], [-6.43, 5.95, 8.65], [-9.0, 1.1, 9.24], [-6.42, 9.06, 9.88], [-6.43, 3.09, 10.85], [-8.99, 6.58, 11.28], [-9.0, 0.69, 12.39], [-6.43, 8.55, 13.09], [-9.0, 3.75, 13.33], [-6.43, 5.48, 14.06], [-6.43, 1.75, 15.13], [-9.0, 7.86, 15.5], [-9.0, 4.12, 16.57], [-6.43, 5.86, 17.3], [-9.0, 1.05, 17.53], [-6.43, 8.93, 18.27], [-6.43, 3.05, 19.34], [-9.0, 6.56, 19.7], [-9.0, 0.68, 20.78], [-6.43, 8.55, 21.51], [-9.0, 3.75, 21.74], [-6.43, 5.48, 22.48], [-6.43, 1.75, 23.55], [-9.0, 7.86, 23.91], [-9.0, 4.12, 24.99], [-6.43, 5.86, 25.72], [-9.0, 1.05, 25.95], [-6.46, 8.95, 26.64], [-6.4, 3.1, 27.81], [-8.97, 6.44, 28.11], [-9.05, 0.71, 29.07], [-6.51, 8.5, 29.85], [-8.88, 3.68, 30.2], [-6.39, 5.57, 31.4], [-6.59, 1.72, 31.9], [-3.86, 7.88, 7.39], [-3.86, 3.96, 8.03], [-1.28, 5.95, 8.65], [-3.86, 1.1, 9.24], [-1.28, 9.06, 9.88], [-1.28, 3.09, 10.85], [-3.85, 6.58, 11.28], [-3.86, 0.69, 12.39], [-1.29, 8.55, 13.09], [-3.86, 3.75, 13.33], [-1.29, 5.48, 14.06], [-1.29, 1.75, 15.13], [-3.86, 7.86, 15.5], [-3.86, 4.12, 16.57], [-1.29, 5.86, 17.3], [-3.86, 1.05, 17.53], [-1.29, 8.93, 18.27], [-1.29, 3.05, 19.34], [-3.86, 6.56, 19.7], [-3.86, 0.68, 20.78], [-1.29, 8.55, 21.51], [-3.86, 3.75, 21.74], [-1.29, 5.48, 22.48], [-1.29, 1.75, 23.55], [-3.86, 7.86, 23.91], [-3.86, 4.12, 24.99], [-1.29, 5.86, 25.72], [-3.86, 1.05, 25.95], [-1.28, 8.92, 26.66], [-1.25, 3.18, 27.78], [-3.94, 6.56, 28.03], [-3.77, 0.63, 29.39], [-1.19, 8.49, 29.83], [-3.9, 3.83, 30.06], [-14.53, 7.2, 31.79], [-1.14, 3.03, 31.83], [-14.14, 7.88, 7.39], [-14.14, 3.96, 8.03], [-11.57, 5.95, 8.65], [-14.14, 1.1, 9.24], [-11.57, 9.06, 9.88], [-11.57, 3.09, 10.85], [-14.14, 6.58, 11.28], [-14.14, 0.69, 12.39], [-11.57, 8.55, 13.09], [-14.14, 3.75, 13.33], [-11.57, 5.48, 14.06], [-11.57, 1.75, 15.13], [-14.14, 7.86, 15.5], [-14.14, 4.12, 16.57], [-11.57, 5.86, 17.3], [-14.14, 1.05, 17.53], [-11.57, 8.93, 18.27], [-11.57, 3.05, 19.34], [-14.14, 6.56, 19.7], [-14.14, 0.68, 20.78], [-11.57, 8.55, 21.51], [-14.14, 3.75, 21.74], [-11.57, 5.48, 22.48], [-11.57, 1.75, 23.55], [-14.14, 7.86, 23.91], [-14.14, 4.12, 24.99], [-11.57, 5.86, 25.72], [-14.14, 1.05, 25.95], [-11.56, 8.91, 26.66], [-11.53, 3.15, 27.8], [-14.12, 6.47, 28.12], [-14.14, 0.73, 29.27], [-11.59, 8.39, 29.99], [-13.91, 3.83, 30.11], [-11.28, 5.36, 31.37], [-11.52, 1.62, 32.02], [-0.97, 6.11, 53.1], [-12.25, 8.71, 53.1], [-0.97, 1.7, 53.1], [-15.12, 8.71, 53.06], [-11.4, 1.7, 53.11], [-14.74, 3.9, 53.06], [-11.4, 6.1, 53.11], [-15.23, 8.69, 50.22], [-11.39, 1.5, 50.28], [-15.23, 3.89, 50.26], [-11.39, 6.27, 50.28], [-14.04, 1.49, 49.31], [-10.18, 3.89, 49.31], [-14.04, 6.29, 49.31], [-10.18, 8.69, 49.31], [-13.96, 1.49, 46.49], [-10.1, 3.89, 46.49], [-13.96, 6.29, 46.49], [-10.1, 8.69, 46.49], [-12.75, 3.89, 45.55], [-8.9, 6.29, 45.55], [-12.75, 8.69, 45.55], [-1.18, 6.29, 45.55], [-12.67, 3.89, 42.72], [-8.82, 6.29, 42.72], [-12.67, 8.69, 42.72], [-1.1, 6.29, 42.72], [-11.47, 6.29, 41.79], [-15.32, 3.89, 41.79], [-11.47, 1.49, 41.79], [-15.32, 8.69, 41.79], [-11.39, 6.29, 38.96], [-15.24, 3.89, 38.96], [-11.39, 1.49, 38.96], [-15.24, 8.69, 38.96], [-10.21, 8.68, 38.01], [-14.06, 6.29, 38.06], [-10.18, 3.9, 38.02], [-14.04, 1.5, 38.06], [-10.28, 8.6, 35.18], [-14.16, 6.27, 35.28], [-10.15, 3.9, 35.19], [-14.15, 1.55, 35.25], [-9.03, 1.41, 34.27], [-13.0, 8.73, 34.2], [-9.09, 6.33, 33.92], [-12.81, 3.94, 34.18], [-9.0, 8.0, 31.23], [-8.69, 1.3, 53.1], [-4.54, 3.9, 53.1], [-8.68, 6.5, 53.1], [-7.4, 3.9, 53.06], [-3.69, 6.51, 53.11], [-7.03, 8.7, 53.06], [-3.69, 1.3, 53.11], [-7.52, 3.89, 50.22], [-3.68, 6.31, 50.28], [-7.51, 8.69, 50.26], [-3.68, 1.47, 50.28], [-6.33, 6.29, 49.31], [-2.47, 8.69, 49.31], [-6.33, 1.49, 49.31], [-2.47, 3.89, 49.31], [-6.24, 6.29, 46.49], [-2.39, 8.69, 46.49], [-6.24, 1.49, 46.49], [-2.39, 3.89, 46.49], [-5.04, 8.69, 45.55], [-1.18, 1.49, 45.55], [-5.04, 3.89, 45.55], [-8.9, 1.49, 45.55], [-4.96, 8.69, 42.72], [-1.1, 1.49, 42.72], [-4.96, 3.89, 42.72], [-8.82, 1.49, 42.72], [-3.76, 1.49, 41.79], [-7.61, 8.69, 41.79], [-3.76, 6.29, 41.79], [-7.61, 3.89, 41.79], [-3.67, 1.49, 38.96], [-7.53, 8.69, 38.96], [-3.67, 6.29, 38.96], [-7.53, 3.89, 38.96], [-2.5, 3.9, 38.05], [-6.35, 1.48, 38.13], [-2.49, 8.66, 38.0], [-6.36, 6.3, 38.01], [-2.71, 3.8, 35.24], [-6.35, 1.39, 35.38], [-2.66, 8.48, 35.16], [-6.49, 6.43, 35.2], [-1.34, 6.11, 34.04], [-5.38, 3.92, 34.24], [-1.43, 1.37, 34.5], [-5.23, 8.72, 34.06], [-2.46, 6.21, 30.93]], "largest_force_eV_per_A": 0.015}, "notes_on_the_results": {"warnings": ["CdTe's bare levels, and so the dipole, are those of its partly filled plane, and may be far from a real surface's. So may the line-up, where the crystals hardly bond.", "In r²SCAN's narrower gaps the two crystals' bands overlap, so charge that passes between them may make the offsets too small.", "The joined cell has rearranged, moving an atom of Ca in SrCaSn by 2.9 Å and an atom of Cd in CdTe by 6.6 Å, and another search could end elsewhere.", "Alone, the slab of CdTe has rearranged, moving an atom of Cd by 4.1 Å. Its bare levels are that slab's, and the work is measured against it."]}, "run_times": ["structure search with the learned potential PET-MAD and D3 (204 atoms): 411 s on 16 vCPUs (AMD EPYC).", "r²SCAN+rVV10 potentials and edges of a bulk crystal in our DFT code, 2 runs (2 to 12 atoms): 4 to 11 s each on 16 vCPUs (AMD EPYC).", "HSE06 band edges of a bulk crystal in our DFT code, 2 runs (2 to 12 atoms): 9 to 14 s each on 16 vCPUs (AMD EPYC).", "r²SCAN+rVV10 relaxation of a slab in our DFT code, 4 runs (96 to 204 atoms): 238 to 3,659 s each on 16 vCPUs (Intel Xeon).", "r²SCAN+rVV10 single point of a slab in our DFT code, 4 runs (96 to 204 atoms): 123 to 513 s each on 16 vCPUs (Intel Xeon).", "r²SCAN+rVV10 relaxation of a slab in our DFT code (204 atoms): 1,190 s on 60 vCPUs (Intel Xeon).", "r²SCAN+rVV10 single point of a slab in our DFT code (204 atoms): 306 s on 60 vCPUs (AMD EPYC).", "r²SCAN+rVV10 relaxation of a slab in our DFT code, with no result as it stopped with an error, 3 runs: 776 to 972 s each on 16 vCPUs (Intel Xeon).", "r²SCAN+rVV10 single point of a slab in our DFT code, with no result as it stopped with an error, 2 runs: 843 to 1,008 s each on 16 vCPUs (Intel Xeon)."]}